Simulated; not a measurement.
{"property": "energy of slip along a plane", "host": "CaF2", "host_structure": "fluorite-type", "slip": "slip by 1/2[1 1 0] on (0 0 1)", "series": ["The slip by 1/2[1 1 0] on (0 0 1) in fluorite-type crystals", "Slip in fluorite-type CaF2"], "definition": "It's the generalised stacking-fault energy: the excess over the perfect crystal, for each unit of area, as the crystal above a plane slips on that below. Its highest value is the unstable fault energy, and isn't a dislocation's Peierls barrier. On the straight path the atoms and the cell relax only along the normal. Its second half mirrors its first. On the free path they also relax sideways, at right angles to the vector. No atom relaxes along the vector, and the plane keeps its smallest cell, so a lower route may exist. Where the plane has unlike gaps between its layers of atoms, the curve is for one of them, which the structure shows.", "method": "r²SCAN, with plane waves and PAW, in a leaning periodic cell of 24 atoms with no vacuum, and one slip plane in its 22 Å. The learned potential PET-MAD mapped 143 shifts, up to 1.4 Å to either side of the straight path. Its lowest route gave the free path's starts. The plane waves faded out smoothly about a cutoff of 570 eV, with Gaussian smearing of 0.05 eV, and energies are taken to zero width. It was relaxed on 7×7×1 (generalised) k-points, and its energy is on 12×12×1. The DFT code's search for lower electronic states ran on each final structure, and included magnetic ones. HSE06, PBEsol and LDA repeated the highest points as single points on r²SCAN's structures, at 510, 510 and 510 eV. The structures were scaled by 0.997 for PBEsol and 0.979 for LDA, which brings the pure host to that functional's own volume. HSE06 took the coarser mesh, and its energies add r²SCAN's change from that to the finer one. There is no spin–orbit coupling, and no vibration or temperature. Neighbours are listed out to 2.87 Å, or to 1.22 times the nearest one's distance if that is more.", "known_errors": "The energy of slip hasn't been checked against measurements. Cells half as long again moved six curves' tops by 0.3% on average. A search on a wider grid, with about four times the points, found no lower unbroken path for any of 20 curves drawn at random.", "geometry_r2SCAN": {"vector_in_the_printed_cells_ang": [0.0, 3.846, 0.0], "its_length_ang": 3.846, "gap_between_the_atomic_planes_ang": 1.36}, "straight_path": {"highest_energy_mJ_per_m2": {"r2SCAN": 1177, "HSE06": 1108, "PBEsol": 1114, "LDA": 1291}, "agreement": "The methods agree on the sign. They span 183, or 16% of their mean size.", "its_share_of_the_vector": 0.5, "steepest_slope_r2SCAN_GPa": 8.61, "curve_r2SCAN": {"share_of_the_vector": [0.071, 0.143, 0.214, 0.286, 0.357, 0.429, 0.5], "energy_mJ_per_m2": [98.2, 307, 541, 774, 980, 1124, 1177], "restoring_stress_GPa": [6.37, 8.32, 8.61, 8.16, 6.59, 3.73, 0.0], "expansion_along_the_normal_ang": [0.03, 0.11, 0.2, 0.29, 0.35, 0.39, 0.4], "gap_on_the_mesh_eV": [8.06, 7.8, 7.58, 7.4, 7.22, 7.05, 6.96], "shortest_distance_across_the_plane_ang": ["Ca–F 2.20", "Ca–F 2.15", "Ca–F 2.13", "Ca–F 2.13", "Ca–F 2.13", "Ca–F 2.13", "Ca–F 2.13"]}, "at_the_highest_point_r2SCAN": {"on_the_coarser_mesh_mJ_per_m2": 1177, "nearest_inequivalent_atoms": [{"element": "F", "height_ang": -2.35, "neighbours_ang": "2 Ca at 2.313, 2 Ca at 2.347, 1 F at 2.703, 4 F at 2.719", "bader_charge_e": -0.84}, {"element": "F", "height_ang": -2.34, "neighbours_ang": "2 Ca at 2.308, 2 Ca at 2.352, 1 F at 2.710, 4 F at 2.719", "bader_charge_e": -0.84}, {"element": "Ca", "height_ang": -1.07, "neighbours_ang": "1 F at 2.134, 2 F at 2.308, 2 F at 2.313", "bader_charge_e": 1.7}, {"element": "F", "height_ang": 0.03, "neighbours_ang": "2 Ca at 2.842, 4 F at 2.910, 4 Ca at 2.933, 2 F at 3.056, 2 F at 3.062, 1 F at 3.321", "bader_charge_e": -0.88}, {"element": "F", "height_ang": 1.07, "neighbours_ang": "1 Ca at 2.134, 2 Ca at 2.194, 1 F at 2.563", "bader_charge_e": -0.83}, {"element": "Ca", "height_ang": 2.12, "neighbours_ang": "2 F at 2.194, 2 F at 2.282, 2 F at 2.442, 2 F at 2.842", "bader_charge_e": 1.69}], "cell_ang": [[3.846, 0.0, 0.0], [0.0, 3.846, 0.0], [0.0, -1.923, 22.159]], "atoms_ang": ["F 0.000 1.923 0.909", "F 1.923 0.000 0.888", "Ca 1.923 1.923 2.252", "F 1.923 0.000 3.614", "F 0.000 1.923 3.621", "Ca 0.000 0.000 4.971", "F 0.000 1.923 6.337", "F 1.923 0.000 6.338", "Ca 1.923 1.923 7.694", "F 1.923 0.000 9.048", "F 0.000 1.923 9.039", "Ca 0.000 0.000 10.324", "F 0.000 0.000 12.458", "F 1.923 1.923 11.423", "Ca 1.923 0.000 13.516", "F 1.923 1.923 14.744", "F 0.000 0.000 15.022", "Ca 0.000 1.923 16.249", "F 0.000 0.000 17.675", "F 1.923 1.923 17.556", "Ca 1.923 0.000 18.972", "F 1.923 1.923 20.312", "F 0.000 0.000 20.363", "Ca 0.000 1.923 21.692"]}}, "free_path": "It leapt 1.0 Å sideways between two points, past a ridge that wasn't calculated, so it gives no barrier.", "perfect_crystal_r2SCAN": {"space_group": "Fm-3m (225)", "unstrained_cell_to_which_the_indices_refer": {"a_ang": 5.438, "b_ang": 5.438, "c_ang": 5.438, "alpha": 90.0, "beta": 90.0, "gamma": 90.0}, "bulk_modulus_at_fixed_shape_and_sites_GPa": 89, "unstrained_gap_eV": 8.03, "atoms": [{"element": "F", "neighbours_ang": "4 Ca at 2.355, 6 F at 2.719", "bader_charge_e": -0.85}, {"element": "Ca", "neighbours_ang": "8 F at 2.355", "bader_charge_e": 1.69}]}, "run_times": ["r²SCAN relaxation of the perfect crystal, in the DFT code (3 atoms): 9 s on 8 vCPUs (AMD EPYC).", "a search of paths of slip on the learned potential PET-MAD (15 atoms): 50 s on 16 vCPUs (AMD EPYC).", "r²SCAN single points of the perfect crystal, in the DFT code (24 atoms): 52 s on 8 vCPUs (Intel Xeon).", "r²SCAN relaxations and single points along a slip, in the DFT code, 3 runs (24 atoms): 400 to 3,082 s each on 16 vCPUs (AMD EPYC 9755).", "HSE06 single points on r²SCAN's structures, in the DFT code (24 atoms): 838 s on 16 vCPUs (AMD EPYC 9755).", "PBEsol search for the perfect crystal's volume, in the DFT code (3 atoms): 5 s on 8 vCPUs (Intel Xeon).", "PBEsol single points on r²SCAN's structures, in the DFT code (24 atoms): 98 s on 16 vCPUs (AMD EPYC).", "LDA search for the perfect crystal's volume, in the DFT code (3 atoms): 4 s on 8 vCPUs (Intel Xeon).", "LDA single points on r²SCAN's structures, in the DFT code (24 atoms): 95 s on 16 vCPUs (AMD EPYC)."]}